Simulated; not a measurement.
{"material": "Pmmn TaNi₃(010) on F-43m Li₂AgSb(110)", "family": "metals on semiconductors and insulators", "design": {"substrate": "Li2AgSb", "film": "TaNi3", "fit": 1}, "method": "One abrupt interface between two stoichiometric slabs in vacuum, at 0 K, with the film strained to the substrate. Indices are on the axes of each space group's standard setting. Each crystal was relaxed beforehand in r²SCAN+rVV10 in VASP. The learned potential PET-MAD ranked its faces and endings, and with D3 chose the arrangement, and but for magnetic metals and some other magnets set the film's thinning and inner displacements and each slab's far face, which DFT holds as they are. r²SCAN+rVV10 in our DFT code (PAW, 480 eV, dipole correction) relaxed up to 6 Å on each side of the interface, and the same atoms of each slab alone, for up to three pairs of endings. The values are those of the pair with the highest work of separation less the cost of its two cuts, which is the potential's less what the bare slabs gain in DFT. Band edges are those of the unstrained bulk crystals in HSE06, plus any spin–orbit shift from r²SCAN in VASP, lined up by the atoms' potentials in each slab's middle, and followed to the interface along any field there.", "check_against_measurements": {"summary": "The barriers were compared with published measurements on 249 pairs, whatever face was measured and with a pair's two barriers related by its measured gap, and were 0.45 eV off for electrons and 0.53 for holes (root mean square), with the largest misses on wide gaps. Their differences between two substrates under one metal beat predicting none, though for electrons only narrowly without the gaps of over 5 eV, but those between two metals on one substrate didn't: they were 0.44 eV off against 0.38, though 70% of those measured at 0.2 eV or more had the right sign. The works were compared with those of 62 pairs, mostly from liquid drops on ceramics or glass and then raised by 28% (the median by which the solid metals' calculated surface energies exceed their liquids' measured surface tensions), and were 0.76 J/m² too high on average, most of all on nitrides, SiC and diamond, and their differences were worse than predicting none (1.04 against 0.54 J/m²). The dipole is unchecked. Where two metals' barriers were calculated to differ by 0.65 eV or more, the measured difference was typically a third of that, so a ranking of metals is the calculation's, and may not hold in real contacts. The 25 electron barriers that were calculated at 0.6 eV or less, with 1.5 eV or more for holes, were 0.5 eV too low on average. About a fifth of the library was added after this comparison: most of its magnets, ordered alloys and semimetals, every crystal of over 24 atoms, and those with Pr, Nd or a noble gas. Eleven electron barriers with those metals, seven of them Cr's, were then 0.77 eV off, or 0.43 without Cr on BN, which was 2.2 eV too low. Three more were stopped unfinished.", "properties": {"electron barrier": {"bar": "missed, with an error in a change of substrate of 0.63 eV, against a bar of 0.40 and 1.31 for predicting no change", "least_change_taken_as_resolved": "0.65 eV"}, "hole barrier": {"bar": "missed, with an error in a change of substrate of 0.80 eV, against a bar of 0.40 and 1.71 for predicting no change", "least_change_taken_as_resolved": "0.8 eV"}}, "failed": {"a barrier's change between two metals on one substrate": "an error of 0.44 eV, against a bar of 0.40 and 0.38 for predicting no change", "work of separation": "an error in a change of 1.04 J/m², against a bar of 0.45 and 0.54 for predicting no change"}}, "known_limit": "Against measurements of liquid metals on crystals with a gap, this method's works of separation did worse than predicting no change. They are those of ideal, clean faces, and can be many times the measured ones, above all on diamond, SiC and nitrides. Our DFT code often warns that a k-mesh, which is shifted off Γ, lacks the crystal's symmetry. For 107 bulk crystals with that warning, the HSE06 gaps were within 0.1 eV of VASP's. Its effect on the slabs is untested.", "warnings": ["Nothing tests how far the two crystals would react in time, or whether this interface could be grown. Other faces, endings or oxygen contents can give very different values."], "caution": "Some of these results are doubtful; see the notes after them.", "substrate": {"formula": "Li2AgSb", "space_group": "F-43m", "lattice_lengths_A": [6.583, 6.583, 6.583], "face": "(110)", "cells_in_the_ending": 1, "outer_planes_before_relaxing": "Li₂AgSb, Li₂AgSb at 2.3 Å", "on_the_relaxed_bare_face": "each element's outermost atom lies at a depth of 0.0 Å for Sb, 0.1 Å for Li and 0.5 Å for Ag", "hse06_gap_eV": 0.67, "r2scan_rvv10_gap_without_spin_orbit_coupling_eV": 0.7, "spin_orbit_coupling_included": true, "bare_ionisation_energy_eV": 3.79, "bare_electron_affinity_eV": 3.12}, "film": {"formula": "TaNi3", "space_group": "Pmmn", "lattice_lengths_A": [4.198, 5.043, 4.493], "face": "(010)", "cells_in_the_ending": 1, "outer_planes_before_relaxing": "Ni₂, TaNi at 1.3 Å, Ni₂ at 2.5 Å", "on_the_relaxed_bare_face": "each element's outermost atom lies at a depth of 0.0 Å for Ni and 1.1 Å for Ta", "note": "The lattice lengths are the unstrained crystal's, and the bare levels the strained film's.", "bare_work_function_eV": 4.67}, "fit": "3 cells of TaNi₃(010) on 2 of Li₂AgSb(110), with [001] along [1-10], in 61.3 Å² and 140 atoms; the film is strained by +4.5% and +3.6% in the plane and −2.1% along its normal", "values": {"electron_barrier_eV": 0.86, "hole_barrier_eV": -0.2, "work_of_separation_J_per_m2": 2.53, "shortest_distance_across_A": 2.39, "interface_dipole_eV": 0.69}, "standard_errors": {"electron_barrier_eV": 0.2, "hole_barrier_eV": 0.2, "interface_dipole_eV": 0.2}, "definitions": {"electron_barrier_eV": "The substrate's conduction edge less the Fermi level.", "hole_barrier_eV": "The Fermi level less the substrate's valence edge.", "work_of_separation_J_per_m2": "The energy to part the interface into two relaxed slabs, with the film still strained.", "shortest_distance_across_A": "The shortest distance between an atom of the substrate and one of the film.", "interface_dipole_eV": "How far joining raises the film's levels against the substrate's, from where a common vacuum level puts them.", "standard_errors": "Rough allowances for tied endings, a field in a slab, charge in r²SCAN's bands or a semimetal's gap on the k-mesh. They aren't statistical, and leave out the method's own error."}, "search": ["the learned potential PET-MAD, with D3's dispersion, relaxed 30 placings of 3 pairs of endings, and has a work of separation of 2.72 J/m² for this one", "Li₂AgSb ends, before relaxing and in one cell of its face, in Li₂AgSb, Li₂AgSb at 2.3 Å", "TaNi₃ ends, before relaxing and in one cell of its face, in Ni₂, TaNi at 1.3 Å, Ni₂ at 2.5 Å"], "other_endings": ["in the same DFT with TaNi₃ ending in TaNi, Ni₂ at 1.3 Å, TaNi at 2.5 Å, which ranks 0.37 J/m² behind: electron barrier 0.74 eV, hole barrier −0.08 eV, dipole +0.07 eV and work of separation 2.16 J/m², with a bare work function of 3.93 eV for TaNi₃ and Ni–Sb nearest across (its joined cell's furthest atom, of Li, moved 0.98 Å; less sure, for charge in r²SCAN's own bands and a negative barrier)", "in the same DFT with TaNi₃ ending in Ni, TaNi at 1.3 Å, Ni₂ at 2.5 Å (the cut goes through a plane of Ni₂, and leaves it partly filled, with Ni), which ranks 0.38 J/m² behind: electron barrier 0.87 eV, hole barrier −0.20 eV, dipole +0.33 eV and work of separation 2.40 J/m², with a bare work function of 4.32 eV for TaNi₃ and Ni–Sb nearest across (its joined cell's furthest atom, of Ag, moved 1.23 Å; less sure, for charge in r²SCAN's own bands, a negative barrier and a rearranged joined cell)"], "bonding": "shortest distance across 2.39 Å (Ni–Li, the film's atom first); contacts within 1.17 times their covalent radii and 0.7 Å of both atoms' shortest: Ni–Li 16.3 per nm² at 2.39–2.90 Å, Ni–Sb 6.5 per nm² at 2.47–2.50 Å, Ni–Ag 9.8 per nm² at 2.61–3.13 Å, Ta–Li 1.6 per nm² at 2.98 Å, Ta–Ag 3.3 per nm² at 3.02–3.27 Å", "structure": {"cell_A": [[4.655, 0.0, 0.0], [0.0, 13.166, 0.0], [0.0, 0.0, 48.0]], "symbols": "Li Li Ag Sb Li Li Ag Sb Li Li Ag Sb Li Li Ag Sb Li Li Ag Sb Li Li Ag Sb Li Li Ag Sb Li Li Ag Sb Li Li Ag Sb Li Li Ag Sb Li Li Ag Sb Li Li Ag Sb Li Li Ag Sb Li Li Ag Sb Li Li Ag Sb Li Li Ag Sb Li Li Ag Sb Li Li Ag Sb Li Li Ag Sb Li Li Ag Sb Ta Ni Ni Ni Ta Ni Ni Ni Ta Ni Ni Ni Ta Ni Ni Ni Ta Ni Ni Ni Ta Ni Ni Ni Ta Ni Ni Ni Ta Ni Ni Ni Ta Ni Ni Ni Ta Ni Ni Ni Ta Ni Ni Ni Ta Ni Ni Ni Ta Ni Ni Ni Ta Ni Ni Ni Ta Ni Ni Ni", "substrate_atoms": 80, "positions_from_the_learned_potential_A": [[2.33, 3.53, 7.14], [0.0, 1.51, 7.38], [2.33, 12.94, 7.48], [0.0, 4.94, 7.05], [0.0, 13.04, 9.5], [2.33, 4.83, 9.64], [4.65, 3.37, 9.47], [2.33, 1.7, 9.47], [2.33, 3.29, 11.83], [0.0, 1.65, 11.83], [2.33, 0.0, 11.83], [0.0, 4.94, 11.83], [0.0, 6.58, 14.16], [2.33, 4.94, 14.16], [0.0, 3.29, 14.16], [2.33, 1.65, 14.16], [2.33, 3.29, 16.49], [0.0, 1.65, 16.49], [2.33, 0.0, 16.49], [0.0, 4.94, 16.49], [0.0, 0.0, 18.82], [2.33, 4.94, 18.82], [0.0, 3.29, 18.82], [2.33, 1.65, 18.82], [2.33, 3.29, 21.14], [0.0, 1.65, 21.14], [2.33, 0.0, 21.14], [0.0, 4.94, 21.14], [0.0, 0.0, 23.47], [2.33, 4.94, 23.47], [0.0, 3.29, 23.47], [2.33, 1.65, 23.47], [2.25, 3.31, 25.74], [4.62, 1.63, 25.95], [2.38, 13.1, 25.66], [4.6, 4.93, 25.87], [4.31, 13.01, 28.36], [2.59, 5.04, 28.02], [0.11, 3.46, 28.38], [2.17, 1.58, 27.93], [2.33, 10.11, 7.14], [0.0, 8.09, 7.38], [2.33, 6.36, 7.48], [0.0, 11.52, 7.05], [0.0, 6.46, 9.5], [2.33, 11.41, 9.64], [4.65, 9.95, 9.47], [2.33, 8.28, 9.47], [2.33, 9.87, 11.83], [0.0, 8.23, 11.83], [2.33, 6.58, 11.83], [0.0, 11.52, 11.83], [0.0, 13.17, 14.16], [2.33, 11.52, 14.16], [0.0, 9.87, 14.16], [2.33, 8.23, 14.16], [2.33, 9.87, 16.49], [0.0, 8.23, 16.49], [2.33, 6.58, 16.49], [0.0, 11.52, 16.49], [0.0, 6.58, 18.82], [2.33, 11.52, 18.82], [0.0, 9.87, 18.82], [2.33, 8.23, 18.82], [2.33, 9.87, 21.14], [0.0, 8.23, 21.14], [2.33, 6.58, 21.14], [0.0, 11.52, 21.14], [0.0, 6.58, 23.47], [2.33, 11.52, 23.47], [0.0, 9.87, 23.47], [2.33, 8.23, 23.47], [2.38, 9.89, 25.73], [0.02, 8.2, 25.99], [2.25, 6.52, 25.67], [0.04, 11.51, 25.79], [0.23, 6.64, 28.65], [1.92, 11.6, 27.98], [4.36, 10.17, 28.29], [2.41, 8.21, 27.95], [3.85, 0.47, 40.8], [0.59, 11.44, 40.95], [1.45, 0.47, 39.81], [2.86, 11.44, 39.82], [0.5, 11.44, 38.57], [3.64, 0.47, 38.5], [2.87, 11.44, 37.3], [1.41, 0.47, 37.29], [3.78, 0.46, 36.06], [0.65, 11.44, 36.06], [1.41, 0.46, 34.85], [2.88, 11.43, 34.86], [0.5, 11.43, 33.55], [3.63, 0.46, 33.61], [2.86, 11.43, 32.45], [1.42, 0.45, 32.39], [3.83, 0.46, 31.2], [0.68, 11.44, 31.0], [1.58, 0.39, 30.0], [2.97, 11.46, 30.13], [3.85, 4.86, 40.8], [0.59, 2.66, 40.95], [1.45, 4.85, 39.81], [2.86, 2.66, 39.82], [0.5, 2.66, 38.57], [3.64, 4.86, 38.5], [2.87, 2.66, 37.3], [1.41, 4.85, 37.29], [3.78, 4.85, 36.06], [0.65, 2.66, 36.06], [1.42, 4.85, 34.87], [2.87, 2.66, 34.84], [0.49, 2.65, 33.56], [3.64, 4.85, 33.6], [2.86, 2.66, 32.4], [1.4, 4.86, 32.48], [3.79, 4.85, 31.14], [0.6, 2.62, 31.05], [1.45, 4.83, 30.16], [2.82, 2.7, 30.03], [3.85, 9.24, 40.8], [0.59, 7.05, 40.95], [1.45, 9.24, 39.81], [2.86, 7.05, 39.82], [0.5, 7.05, 38.57], [3.64, 9.24, 38.5], [2.87, 7.05, 37.3], [1.41, 9.24, 37.29], [3.78, 9.24, 36.06], [0.65, 7.05, 36.06], [1.41, 9.24, 34.84], [2.87, 7.05, 34.85], [0.48, 7.05, 33.58], [3.63, 9.25, 33.59], [2.86, 7.05, 32.41], [1.42, 9.25, 32.37], [3.83, 9.23, 31.12], [0.58, 7.05, 31.11], [1.53, 9.31, 29.99], [2.77, 6.97, 30.06]], "relaxed_positions_A": [[2.33, 3.53, 7.14], [0.0, 1.51, 7.38], [2.33, 12.94, 7.48], [0.0, 4.94, 7.05], [0.0, 13.04, 9.5], [2.33, 4.83, 9.64], [4.65, 3.37, 9.47], [2.33, 1.7, 9.47], [2.33, 3.29, 11.83], [0.0, 1.65, 11.83], [2.33, 0.0, 11.83], [0.0, 4.94, 11.83], [0.0, 6.58, 14.16], [2.33, 4.94, 14.16], [0.0, 3.29, 14.16], [2.33, 1.65, 14.16], [2.33, 3.29, 16.49], [0.0, 1.65, 16.49], [2.33, 0.0, 16.49], [0.0, 4.94, 16.49], [0.0, 0.0, 18.82], [2.33, 4.94, 18.82], [0.0, 3.29, 18.82], [2.33, 1.65, 18.82], [2.33, 3.29, 21.14], [0.0, 1.65, 21.14], [2.33, 0.0, 21.14], [0.0, 4.94, 21.14], [0.0, 0.0, 23.47], [2.33, 4.94, 23.47], [0.0, 3.29, 23.47], [2.33, 1.65, 23.47], [2.28, 3.31, 25.75], [4.63, 1.63, 25.97], [2.39, 13.09, 25.66], [4.63, 4.92, 25.9], [4.33, 13.03, 28.35], [2.62, 5.05, 28.04], [0.09, 3.4, 28.41], [2.19, 1.57, 27.94], [2.33, 10.11, 7.14], [0.0, 8.09, 7.38], [2.33, 6.36, 7.48], [0.0, 11.52, 7.05], [0.0, 6.46, 9.5], [2.33, 11.41, 9.64], [4.65, 9.95, 9.47], [2.33, 8.28, 9.47], [2.33, 9.87, 11.83], [0.0, 8.23, 11.83], [2.33, 6.58, 11.83], [0.0, 11.52, 11.83], [0.0, 13.17, 14.16], [2.33, 11.52, 14.16], [0.0, 9.87, 14.16], [2.33, 8.23, 14.16], [2.33, 9.87, 16.49], [0.0, 8.23, 16.49], [2.33, 6.58, 16.49], [0.0, 11.52, 16.49], [0.0, 6.58, 18.82], [2.33, 11.52, 18.82], [0.0, 9.87, 18.82], [2.33, 8.23, 18.82], [2.33, 9.87, 21.14], [0.0, 8.23, 21.14], [2.33, 6.58, 21.14], [0.0, 11.52, 21.14], [0.0, 6.58, 23.47], [2.33, 11.52, 23.47], [0.0, 9.87, 23.47], [2.33, 8.23, 23.47], [2.39, 9.88, 25.74], [0.02, 8.19, 26.03], [2.29, 6.51, 25.66], [0.04, 11.5, 25.82], [0.22, 6.67, 28.68], [1.92, 11.59, 28.02], [4.35, 10.15, 28.34], [2.41, 8.19, 27.98], [3.84, 0.48, 40.83], [0.57, 11.45, 40.98], [1.44, 0.48, 39.84], [2.85, 11.45, 39.85], [0.49, 11.45, 38.6], [3.62, 0.48, 38.53], [2.86, 11.45, 37.33], [1.4, 0.48, 37.32], [3.77, 0.48, 36.09], [0.64, 11.45, 36.09], [1.39, 0.48, 34.87], [2.86, 11.45, 34.89], [0.48, 11.44, 33.58], [3.62, 0.47, 33.64], [2.83, 11.44, 32.48], [1.42, 0.46, 32.43], [3.85, 0.47, 31.23], [0.71, 11.46, 31.0], [1.59, 0.41, 30.05], [3.0, 11.48, 30.15], [3.84, 4.87, 40.83], [0.57, 2.67, 40.98], [1.44, 4.87, 39.84], [2.85, 2.67, 39.85], [0.49, 2.67, 38.6], [3.62, 4.87, 38.53], [2.86, 2.67, 37.33], [1.4, 4.87, 37.32], [3.77, 4.87, 36.09], [0.64, 2.67, 36.09], [1.4, 4.86, 34.88], [2.85, 2.66, 34.87], [0.47, 2.67, 33.59], [3.62, 4.86, 33.64], [2.84, 2.66, 32.42], [1.39, 4.88, 32.49], [3.78, 4.87, 31.18], [0.59, 2.61, 31.08], [1.42, 4.82, 30.16], [2.8, 2.74, 30.07], [3.84, 9.26, 40.83], [0.57, 7.06, 40.98], [1.44, 9.26, 39.84], [2.85, 7.06, 39.85], [0.49, 7.06, 38.6], [3.62, 9.26, 38.53], [2.86, 7.06, 37.33], [1.4, 9.25, 37.32], [3.77, 9.25, 36.09], [0.64, 7.06, 36.09], [1.39, 9.25, 34.86], [2.86, 7.07, 34.88], [0.47, 7.07, 33.61], [3.62, 9.27, 33.63], [2.85, 7.07, 32.44], [1.41, 9.26, 32.42], [3.84, 9.24, 31.17], [0.57, 7.06, 31.14], [1.55, 9.32, 30.02], [2.73, 6.94, 30.1]], "largest_force_eV_per_A": 0.02}, "notes_on_the_results": {"warnings": ["The Fermi level has reached r²SCAN's own valence band, whose carriers hold it back, so the barriers are less sure. The edges are read just behind the relaxed atoms.", "A negative barrier's size isn't reliable, since the edges were corrected after the charge had settled, and the k-mesh misses the band's extremum. It means that there is little or no barrier, and that the other is about the gap."]}, "run_times": ["structure search with the learned potential PET-MAD and D3 (140 atoms): 598 s on 16 vCPUs (AMD EPYC).", "r²SCAN+rVV10 potentials and edges of a bulk crystal in our DFT code (4 atoms): 6 s on 16 vCPUs (AMD EPYC).", "HSE06 band edges of a bulk crystal in our DFT code (4 atoms): 9 s on 16 vCPUs (AMD EPYC).", "r²SCAN+rVV10 relaxation of a slab in our DFT code, 7 runs (60 to 140 atoms): 62 to 571 s each on 16 vCPUs (AMD EPYC, Intel Xeon).", "r²SCAN+rVV10 single point of a slab in our DFT code, 3 runs (140 atoms): 301 to 442 s each on 60 vCPUs (Intel Xeon).", "r²SCAN+rVV10 single point of a slab in our DFT code, 4 runs (60 to 80 atoms): 76 to 124 s each on 16 vCPUs (AMD EPYC, Intel Xeon)."]}